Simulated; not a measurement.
{"formula": "Fr2YInI6", "space_group": "Fm-3m", "property": "band gap", "method": {"name": "HSE06, without phonons or spin–orbit coupling, but for the values that name the coupling", "program": "dft", "known_error": "In our tests on 31 oxides and halides of Zn, Cd, Ga, In, Ge, Sn or Sb, HSE06's gap was nearly always narrower than the measured one, by 0.55 eV on average."}, "notes": ["The change that spin–orbit coupling makes to the gap is from HSE06 made self-consistent with it.", "The remaining notes are on the crystal's structure and ground state.", "Nearly all the compounds of Fr from which the hull is built are copies of like elements' compounds, so a missing competing phase is likelier than usual."], "structure": {"cell": {"a": 12.507}, "sites": [["Fr", "8c", 0.25, 0.25, 0.25], ["Y", "4a", 0, 0, 0], ["In", "4b", 0.5, 0.5, 0.5], ["I", "24e", 0.2399, 0, 0]], "relaxed_in": "r²SCAN+rVV10", "starting_structure": "a guess, made by putting other elements into another crystal's structure, with its cell estimated from like compounds, by learned potentials and a fit to DFT's volumes"}, "values": {"band_gap_eV": 2.96, "gap_type": "direct", "valence_top_at": "L", "conduction_bottom_at": "L", "least_direct_gap_eV": 2.96, "band_gap_with_spin_orbit_eV": 2.88, "least_direct_gap_with_spin_orbit_eV": 2.88}, "ground_state": {"method": "r²SCAN+rVV10", "program": "dft", "energy_above_hull_meV_per_atom": 45, "band_gap_eV": 2.5, "band_gap_with_spin_orbit_eV": 2.44, "magnetic_order": "none"}, "run_times": {"this_property": ["HSE06 single point with band energies (10 atoms, 3×3×3 k-mesh, bands at 3 k-points): 27 s on 32 vCPUs (Intel Xeon).", "HSE06 single point (10 atoms, 2×2×2 k-mesh): 9 s on 16 vCPUs (Intel Xeon).", "HSE06+SOC single point (10 atoms, 2×2×2 k-mesh): 4.2 min on 32 vCPUs (Intel Xeon).", "Together these used 2.5 vCPU-hours."]}}